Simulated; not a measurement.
{"series": "Adsorption of compounds of Ga on bare amorphous InGaZnO₄", "what_changes": "the ligands", "about": "These values are gathered from the members' own records, and the series may have further members that aren't given here. A pair of members is compared in the methods that have both. The methods disagree on it if two put it in opposite orders, each by more than any stated margin, and it's otherwise too close to tell if one is within that margin. Signs are counted likewise. A percentage is null where the mean size is within the margin. Agreement between methods doesn't show that they're right.", "quantities": [{"quantity": "adsorption energy, in eV", "methods_and_checks": ["Plane-wave PAW DFT, with one adsorbate in a periodic slab's cell. A learned potential proposed the poses, r²SCAN+rVV10 relaxed the best, and the other functionals took its lowest structure, which they relaxed again on metals and left as it was elsewhere, so another form may be lower in them. Each value is for the lowest structure found in which the adsorbate stays whole, counted from the clean slab and the free adsorbate, and is negative for binding. A member that reacted in every start, or in effect in its lowest structure, is missing. Reactions weren't searched for and no barrier was calculated, so a member with no remark on a lower product may be only metastable too. Members can also differ in their cell, as each one's coverage shows, and unlike surfaces in their slab's thickness and in how fully they're ended."], "members": [{"member": "GaCl3", "note": "0.9 per nm²; Cl bonded to the surface's Zn at 2.23 Å, with 1 Ga–Cl bond much stretched; counted from the monomer, though its vapour can be largely dimers; its class is unchecked against measurements; its own record has a doubt", "r²SCAN+rVV10": -3.21, "rev-vdW-DF2": -2.64, "RPBE-D3": -2.36, "HSE06-D3": -3.2, "ωB97M-V": -3.22}, {"member": "GaMe3", "note": "0.9 per nm²; Ga bonded to the surface's O at 2.00 Å; the search also met a lower product of a reaction, at -2.74 eV in r²SCAN+rVV10; its class is unchecked against measurements", "r²SCAN+rVV10": -1.73, "rev-vdW-DF2": -1.31, "RPBE-D3": -1.21, "HSE06-D3": -1.66, "ωB97M-V": -1.64}, {"member": "GaEt3", "note": "0.9 per nm²; Ga bonded to the surface's O at 1.94 Å, with 1 Ga–C bond much stretched; the search also met a lower product of a reaction, at -2.92 eV in r²SCAN+rVV10; its class is unchecked against measurements; its own record has a doubt", "r²SCAN+rVV10": -2.1, "rev-vdW-DF2": -1.56, "RPBE-D3": -1.61, "HSE06-D3": -2.02, "ωB97M-V": -2.05}, {"member": "Ga(NMe2)3", "note": "0.9 per nm²; Ga bonded to the surface's O at 1.81 Å, with 1 Ga–O bond of the slab opened; counted from the monomer, though its vapour can be largely dimers; its class is unchecked against measurements; its own record has a doubt", "r²SCAN+rVV10": -4.19, "rev-vdW-DF2": -3.58, "RPBE-D3": -3.57, "HSE06-D3": -4.15}], "agreement": {"margin": 0.05, "all methods": {"on_each_member's_sign": {"agree": 4, "disagree": 0}, "on_each_pair's_order": {"agree": 6, "disagree": 0}}, "rev-vdW-DF2 against r²SCAN+rVV10": {"on_each_member's_sign": {"agree": 4, "disagree": 0}, "on_each_pair's_order": {"agree": 6, "disagree": 0}, "mean_difference": 0.535, "mean_absolute_difference_as_percent_of_the_mean_size": 19.1, "mean_absolute_difference_in_changes_between_members_as_percent_of_their_mean_size": 7.1}, "RPBE-D3 against r²SCAN+rVV10": {"on_each_member's_sign": {"agree": 4, "disagree": 0}, "on_each_pair's_order": {"agree": 6, "disagree": 0}, "mean_difference": 0.62, "mean_absolute_difference_as_percent_of_the_mean_size": 22.1, "mean_absolute_difference_in_changes_between_members_as_percent_of_their_mean_size": 13.9}, "HSE06-D3 against r²SCAN+rVV10": {"on_each_member's_sign": {"agree": 4, "disagree": 0}, "on_each_pair's_order": {"agree": 6, "disagree": 0}, "mean_difference": 0.05, "mean_absolute_difference_as_percent_of_the_mean_size": 1.8, "mean_absolute_difference_in_changes_between_members_as_percent_of_their_mean_size": 2.8}, "ωB97M-V against r²SCAN+rVV10": {"on_each_member's_sign": {"agree": 3, "disagree": 0}, "on_each_pair's_order": {"agree": 3, "disagree": 0}, "mean_difference": 0.0433, "mean_absolute_difference_as_percent_of_the_mean_size": 2.1, "mean_absolute_difference_in_changes_between_members_as_percent_of_their_mean_size": 6.8}}}]}